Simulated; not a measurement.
{"formula": "NaGaF4", "space_group": "Pbcn", "property": "Bader charges", "method": {"name": "r²SCAN, with Bader's analysis of the density", "program": "our DFT code", "known_error": "In our tests on over 100 crystals, our DFT code's and VASP's mean charges of an element differed by 0.01 e in the median, and by about 0.3 e at most, in perchlorates, where our DFT code's match a calculation with all the electrons."}, "notes": ["A Bader charge is not an oxidation state: in a salt it's usually smaller, and in an alloy it also counts how the atoms share the space.", "Our own script averages the atoms' charges, and gives any maximum of the density on a bond between two like atoms of a non-metal or metalloid to those atoms.", "The remaining notes are on the crystal's structure and ground state.", "The gap of a halide in r²SCAN is typically 25 to 35% too narrow, by our tests."], "values": {"mean_charges_e": {"Na": 0.91, "Ga": 2.21, "F": -0.78}, "mean_basin_volumes_Å3": {"Na": 8.3, "Ga": 6.5, "F": 14.6}}, "structure": {"cell": {"a": 4.854, "b": 5.517, "c": 10.967}, "sites": [["Na", "4a", 0, 0, 0], ["Ga", "4c", 0, 0.3433, 0.25], ["F", "8d", 0.1582, 0.3278, 0.1], ["F", "8d", 0.2467, 0.0851, 0.3094]], "relaxed_in": "r²SCAN", "starting_structure": "a guess, made by putting other elements into another crystal's structure, and relaxing or resizing it with learned potentials"}, "ground_state": {"method": "r²SCAN", "program": "our DFT code", "energy_above_hull_meV_per_atom": 0, "magnetic_order": "none"}, "run_times": {"this_property": ["Our DFT code, r²SCAN single point with Bader charges (24 atoms, 144 k-points): 14 s on 16 vCPUs (Intel Xeon)."]}}